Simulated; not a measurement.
{"series": "Diffusion of Ta in place of Cu, with one Cu vacancy, along grain boundaries of CuAl2 (θ phase)", "what_changes": "the boundary", "about": "These values are gathered from the members' own records, and the series may have further members that aren't given here. A pair of members is compared in the methods that have both. The methods disagree on it if two put it in opposite orders, each by more than any stated margin, and it's otherwise too close to tell if one is within that margin. Signs are counted likewise. A percentage is null where the mean size is within the margin. Agreement between methods doesn't show that they're right.", "quantities": [{"quantity": "migration barrier in the easiest direction, in eV", "methods_and_checks": ["r²SCAN forms and saddles in the DFT code, from a learned potential's search, with the other methods as single points on those structures, scaled to their own lattices. They're at 0 K, with one defect in a small periodic cell. Each migration barrier counts from the lowest state in its own cell, so a boundary that binds the mover can have a higher one than the crystal and still carry more. A migration barrier leaves out the cost of forming the defect. Antisites weren't sought beside a guest, while one of the host's own defects stands for any small group that was found with that atom less or more. Too few measurements could be compared to pass or fail our migration barriers in conducting compounds. The mean error of r²SCAN was 1.56 eV for 3 loosely measured activation energies of guests in films of TiN (205% of their size, with all of ours too high). Such measurements disagree widely, and a film may have open gaps between its grains."], "members": [{"member": "(112)[1-10] symmetric tilt boundary", "note": "In the perfect crystal its lowest form is Al on Cu and an empty site of Al, which in r²SCAN is 1.16 eV under the lowest listed one with no antisite. For Ta in place of Cu, with one Cu vacancy, at the boundary: its route along [1-10] passes a form with an atom on another element's site, and such routes weren't sought systematically. For Ta in place of Cu, with one Cu vacancy, at the boundary: its highest hop along [1-10] moves 6 atoms at once, by 9.8 Å in all, in a cell only 9.8 Å wide, so its barrier may depend on that width. At the boundary a lone Cu vacancy's lowest route passes through antisites in r²SCAN. Those weren't sought systematically beside the guest, so the guest's barrier may be too high, and its values don't compare with that vacancy's.", "r²SCAN": 2.41, "PBEsol": 2.37, "RPBE": 1.98}, {"member": "(211) twin boundary", "note": "At the boundary its lowest form is Al on Cu, Ta on Al and an empty site of Cu, which in r²SCAN is 0.54 eV under the lowest listed one with no antisite. In the perfect crystal its lowest form is Al on Cu and an empty site of Al, which in r²SCAN is 1.16 eV under the lowest listed one with no antisite. For Ta in place of Cu, with one Cu vacancy, at the boundary: its lowest form has an atom on another element's site, and might come apart. Such forms weren't sought systematically, so other cells may have one that was missed. In r²SCAN, at the relaxations' settings, it lies 0.51 eV under the lowest relaxed form with none, from which its barriers would be that much lower. Its routes don't pass that form, so its barriers assume equilibrium between the forms, and leaving it may take more. For Ta in place of Cu, with one Cu vacancy, at the boundary: its route along [01-1] passes a form with an atom on another element's site, and such routes weren't sought systematically. For Ta in place of Cu, with one Cu vacancy, at the boundary: its highest hop along [01-1] moves 4 atoms at once, by 6.4 Å in all, in a cell only 8.4 Å wide, so its barrier may depend on that width. At the boundary a lone Cu vacancy's lowest route passes through antisites in r²SCAN. Those weren't sought systematically beside the guest, so the guest's barrier may be too high, and its values don't compare with that vacancy's.", "r²SCAN": 2.2, "PBEsol": 2.25, "RPBE": 1.83}], "agreement": {"margin": 0.05, "all methods": {"on_each_member's_sign": {"agree": 2, "disagree": 0}, "on_each_pair's_order": {"agree": 1, "disagree": 0}}, "PBEsol against r²SCAN": {"on_each_member's_sign": {"agree": 2, "disagree": 0}, "on_each_pair's_order": {"agree": 1, "disagree": 0}, "mean_difference": 0.005, "mean_absolute_difference_as_percent_of_the_mean_size": 2.0, "mean_absolute_difference_in_changes_between_members_as_percent_of_their_mean_size": 42.9}, "RPBE against r²SCAN": {"on_each_member's_sign": {"agree": 2, "disagree": 0}, "on_each_pair's_order": {"agree": 1, "disagree": 0}, "mean_difference": -0.4, "mean_absolute_difference_as_percent_of_the_mean_size": 17.4, "mean_absolute_difference_in_changes_between_members_as_percent_of_their_mean_size": 28.6}}}, {"quantity": "segregation energy of the lowest state, in eV (negative where it's bound)"}, {"quantity": "migration barrier in the easiest direction less the perfect crystal's, in eV", "methods_and_checks": ["r²SCAN forms and saddles in the DFT code, from a learned potential's search, with the other methods as single points on those structures, scaled to their own lattices. They're at 0 K, with one defect in a small periodic cell. Each migration barrier counts from the lowest state in its own cell, so a boundary that binds the mover can have a higher one than the crystal and still carry more. A migration barrier leaves out the cost of forming the defect. Antisites weren't sought beside a guest, while one of the host's own defects stands for any small group that was found with that atom less or more. Too few measurements could be compared to pass or fail our migration barriers in conducting compounds. The mean error of r²SCAN was 1.56 eV for 3 loosely measured activation energies of guests in films of TiN (205% of their size, with all of ours too high). Such measurements disagree widely, and a film may have open gaps between its grains."], "members": [{"member": "(112)[1-10] symmetric tilt boundary", "note": "In the perfect crystal its lowest form is Al on Cu and an empty site of Al, which in r²SCAN is 1.16 eV under the lowest listed one with no antisite. For Ta in place of Cu, with one Cu vacancy, at the boundary: its route along [1-10] passes a form with an atom on another element's site, and such routes weren't sought systematically. For Ta in place of Cu, with one Cu vacancy, at the boundary: its highest hop along [1-10] moves 6 atoms at once, by 9.8 Å in all, in a cell only 9.8 Å wide, so its barrier may depend on that width. For Ta in place of Cu, with one Cu vacancy, in the perfect crystal: its lowest form has an atom on another element's site, and might come apart. Such forms weren't sought systematically, so other cells may have one that was missed. In r²SCAN, at the relaxations' settings, it lies 0.67 eV under the lowest relaxed form with none, from which its barriers would be that much lower. For Ta in place of Cu, with one Cu vacancy, in the perfect crystal: its route in any direction passes a form with an atom on another element's site, and such routes weren't sought systematically. For Ta in place of Cu, with one Cu vacancy, in the perfect crystal: its highest hop in any direction moves 4 atoms at once, by 7.9 Å in all, in a cell only 9.6 Å wide, so its barrier may depend on that width. At the boundary a lone Cu vacancy's lowest route passes through antisites in r²SCAN. Those weren't sought systematically beside the guest, so the guest's barrier may be too high, and its values don't compare with that vacancy's.", "r²SCAN": 1.13, "PBEsol": 1.38, "RPBE": 1.02}, {"member": "(211) twin boundary", "note": "At the boundary its lowest form is Al on Cu, Ta on Al and an empty site of Cu, which in r²SCAN is 0.54 eV under the lowest listed one with no antisite. In the perfect crystal its lowest form is Al on Cu and an empty site of Al, which in r²SCAN is 1.16 eV under the lowest listed one with no antisite. For Ta in place of Cu, with one Cu vacancy, at the boundary: its lowest form has an atom on another element's site, and might come apart. Such forms weren't sought systematically, so other cells may have one that was missed. In r²SCAN, at the relaxations' settings, it lies 0.51 eV under the lowest relaxed form with none, from which its barriers would be that much lower. Its routes don't pass that form, so its barriers assume equilibrium between the forms, and leaving it may take more. For Ta in place of Cu, with one Cu vacancy, at the boundary: its route along [01-1] passes a form with an atom on another element's site, and such routes weren't sought systematically. For Ta in place of Cu, with one Cu vacancy, at the boundary: its highest hop along [01-1] moves 4 atoms at once, by 6.4 Å in all, in a cell only 8.4 Å wide, so its barrier may depend on that width. For Ta in place of Cu, with one Cu vacancy, in the perfect crystal: its lowest form has an atom on another element's site, and might come apart. Such forms weren't sought systematically, so other cells may have one that was missed. In r²SCAN, at the relaxations' settings, it lies 0.67 eV under the lowest relaxed form with none, from which its barriers would be that much lower. For Ta in place of Cu, with one Cu vacancy, in the perfect crystal: its route in any direction passes a form with an atom on another element's site, and such routes weren't sought systematically. For Ta in place of Cu, with one Cu vacancy, in the perfect crystal: its highest hop in any direction moves 4 atoms at once, by 7.9 Å in all, in a cell only 9.6 Å wide, so its barrier may depend on that width. At the boundary a lone Cu vacancy's lowest route passes through antisites in r²SCAN. Those weren't sought systematically beside the guest, so the guest's barrier may be too high, and its values don't compare with that vacancy's.", "r²SCAN": 0.91, "PBEsol": 1.26, "RPBE": 0.87}], "agreement": {"margin": 0.05, "all methods": {"on_each_member's_sign": {"agree": 2, "disagree": 0}, "on_each_pair's_order": {"agree": 1, "disagree": 0}}, "PBEsol against r²SCAN": {"on_each_member's_sign": {"agree": 2, "disagree": 0}, "on_each_pair's_order": {"agree": 1, "disagree": 0}, "mean_difference": 0.3, "mean_absolute_difference_as_percent_of_the_mean_size": 29.4, "mean_absolute_difference_in_changes_between_members_as_percent_of_their_mean_size": 45.5}, "RPBE against r²SCAN": {"on_each_member's_sign": {"agree": 2, "disagree": 0}, "on_each_pair's_order": {"agree": 1, "disagree": 0}, "mean_difference": -0.075, "mean_absolute_difference_as_percent_of_the_mean_size": 7.4, "mean_absolute_difference_in_changes_between_members_as_percent_of_their_mean_size": 31.8}}}, {"quantity": "activation energy of that mover's dilute flux in the easiest direction less the perfect crystal's, in eV (with the segregation energy counted)", "methods_and_checks": ["r²SCAN forms and saddles in the DFT code, from a learned potential's search, with the other methods as single points on those structures, scaled to their own lattices. They're at 0 K, with one defect in a small periodic cell. Each migration barrier counts from the lowest state in its own cell, so a boundary that binds the mover can have a higher one than the crystal and still carry more. A migration barrier leaves out the cost of forming the defect. Antisites weren't sought beside a guest, while one of the host's own defects stands for any small group that was found with that atom less or more. Too few measurements could be compared to pass or fail our migration barriers in conducting compounds. The mean error of r²SCAN was 1.56 eV for 3 loosely measured activation energies of guests in films of TiN (205% of their size, with all of ours too high). Such measurements disagree widely, and a film may have open gaps between its grains. "], "members": [{"member": "(112)[1-10] symmetric tilt boundary", "note": "In the perfect crystal its lowest form is Al on Cu and an empty site of Al, which in r²SCAN is 1.16 eV under the lowest listed one with no antisite. For Ta in place of Cu, with one Cu vacancy, at the boundary: its route along [1-10] passes a form with an atom on another element's site, and such routes weren't sought systematically. For Ta in place of Cu, with one Cu vacancy, at the boundary: its highest hop along [1-10] moves 6 atoms at once, by 9.8 Å in all, in a cell only 9.8 Å wide, so its barrier may depend on that width. For Ta in place of Cu, with one Cu vacancy, in the perfect crystal: its lowest form has an atom on another element's site, and might come apart. Such forms weren't sought systematically, so other cells may have one that was missed. In r²SCAN, at the relaxations' settings, it lies 0.67 eV under the lowest relaxed form with none, from which its barriers would be that much lower. For Ta in place of Cu, with one Cu vacancy, in the perfect crystal: its route in any direction passes a form with an atom on another element's site, and such routes weren't sought systematically. For Ta in place of Cu, with one Cu vacancy, in the perfect crystal: its highest hop in any direction moves 4 atoms at once, by 7.9 Å in all, in a cell only 9.6 Å wide, so its barrier may depend on that width. At the boundary a lone Cu vacancy's lowest route passes through antisites in r²SCAN. Those weren't sought systematically beside the guest, so the guest's barrier may be too high, and its values don't compare with that vacancy's.", "r²SCAN": 0.22, "PBEsol": 0.31, "RPBE": 0.18}, {"member": "(211) twin boundary", "note": "At the boundary its lowest form is Al on Cu, Ta on Al and an empty site of Cu, which in r²SCAN is 0.54 eV under the lowest listed one with no antisite. In the perfect crystal its lowest form is Al on Cu and an empty site of Al, which in r²SCAN is 1.16 eV under the lowest listed one with no antisite. For Ta in place of Cu, with one Cu vacancy, at the boundary: its lowest form has an atom on another element's site, and might come apart. Such forms weren't sought systematically, so other cells may have one that was missed. In r²SCAN, at the relaxations' settings, it lies 0.51 eV under the lowest relaxed form with none, from which its barriers would be that much lower. Its routes don't pass that form, so its barriers assume equilibrium between the forms, and leaving it may take more. For Ta in place of Cu, with one Cu vacancy, at the boundary: its route along [01-1] passes a form with an atom on another element's site, and such routes weren't sought systematically. For Ta in place of Cu, with one Cu vacancy, at the boundary: its highest hop along [01-1] moves 4 atoms at once, by 6.4 Å in all, in a cell only 8.4 Å wide, so its barrier may depend on that width. For Ta in place of Cu, with one Cu vacancy, in the perfect crystal: its lowest form has an atom on another element's site, and might come apart. Such forms weren't sought systematically, so other cells may have one that was missed. In r²SCAN, at the relaxations' settings, it lies 0.67 eV under the lowest relaxed form with none, from which its barriers would be that much lower. For Ta in place of Cu, with one Cu vacancy, in the perfect crystal: its route in any direction passes a form with an atom on another element's site, and such routes weren't sought systematically. For Ta in place of Cu, with one Cu vacancy, in the perfect crystal: its highest hop in any direction moves 4 atoms at once, by 7.9 Å in all, in a cell only 9.6 Å wide, so its barrier may depend on that width. At the boundary a lone Cu vacancy's lowest route passes through antisites in r²SCAN. Those weren't sought systematically beside the guest, so the guest's barrier may be too high, and its values don't compare with that vacancy's.", "r²SCAN": -0.14, "PBEsol": 0.15, "RPBE": -0.08}], "agreement": {"margin": 0.05, "all methods": {"on_each_member's_sign": {"agree": 1, "disagree": 1}, "on_each_pair's_order": {"agree": 1, "disagree": 0}}, "PBEsol against r²SCAN": {"on_each_member's_sign": {"agree": 1, "disagree": 1}, "on_each_pair's_order": {"agree": 1, "disagree": 0}, "mean_difference": 0.19, "mean_absolute_difference_as_percent_of_the_mean_size": 105.6, "mean_absolute_difference_in_changes_between_members_as_percent_of_their_mean_size": 55.6}, "RPBE against r²SCAN": {"on_each_member's_sign": {"agree": 2, "disagree": 0}, "on_each_pair's_order": {"agree": 1, "disagree": 0}, "mean_difference": 0.01, "mean_absolute_difference_as_percent_of_the_mean_size": 27.8, "mean_absolute_difference_in_changes_between_members_as_percent_of_their_mean_size": 27.8}}}]}